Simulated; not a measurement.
{"formula": "CsNpF8", "space_group": "P4/nmm", "property": "orbital make-up of the electronic states", "method": {"name": "r²SCAN, with Löwdin's projections of the states", "program": "our DFT code", "known_error": "In our tests on 61 crystals, our DFT code and VASP agreed within 0.05 eV on a centre and 1 point on a share nine times in ten, but another choice of orbitals often changes a share by 10 to 60% of itself, and typically moves a centre by 0.1 eV, or by 0.3 for an early metal's d and 0.7 for a metal's p."}, "notes": ["Our DFT code projects the states on free atoms' orbitals, made orthogonal by Löwdin's method, and our own script averages over energy, so counts and shares are approximate.", "A shell's centre is the mean energy of the middle 80% of its filled states, over all its element's atoms, and its marks are the means around their 10% and 90% points. Its count includes its share of the bonds, so a formally empty shell has one too.", "What a shell has below the lowest energy that is counted, as in the 2s bands of N, O and F, is left out, so its count can be short.", "Energies are from the valence-band top, and states are counted down to −12 eV, or −17 for Cs 5p. A shell may have gaps between its marks, so its centre is a mean and needn't be a level. Weight in a distant band can pull a mark far out, and the centre too.", "In reality the 5f states of Np are much changed by spin–orbit coupling and by correlation, which are left out, so their figures are only a rough guide.", "The shares of the highest filled and the lowest empty state are means over any states that are degenerate with them. Those within 0.3 eV can differ, since a flatter band nearby can outweigh that state.", "The rest of the states lies in shells that aren't named, such as most elements' outer s, or in no orbital, as between the atoms. Most metals' empty p shells aren't projected on, so their neighbours' counts and shares take in part of that weight.", "The empty d shell of Cs isn't projected on, so the other atoms' shares take in part of that weight.", "The d shell of Np is wide enough to take in part of the neighbours' states, so its weight in the filled states can be too high.", "These states are calculated without spin–orbit coupling, which would split Cs 5p.", "The remaining notes are on the crystal's structure and ground state.", "Where empty 5f levels set the gap, that in r²SCAN can be far narrower than a hybrid functional's, and we haven't tested it against measurement.", "With spin–orbit coupling a gap in r²SCAN is usually too narrow, so it needn't be nearer the real one than the gap without."], "values": {"filled_shells": {"Cs 5p": {"electrons_per_atom": 6.0, "centre_eV": -3.22, "lower_mark_eV": -3.8, "upper_mark_eV": -1.9}, "Np 6d": {"electrons_per_atom": 1.3, "centre_eV": -2.96, "lower_mark_eV": -3.6, "upper_mark_eV": -2.5}, "Np 5f": {"electrons_per_atom": 3.2, "centre_eV": -2.07, "lower_mark_eV": -2.8, "upper_mark_eV": -1.0}, "F 2p": {"electrons_per_atom": 5.3, "centre_eV": -1.48, "lower_mark_eV": -3.2, "upper_mark_eV": -0.2}}, "shares_within_0.3_eV_of_the_valence_band_top_percent": {"F 2p": 92, "Np 5f": 2, "the rest": 6}, "shares_within_0.3_eV_of_the_conduction_band_bottom_percent": {"Np 5f": 77, "F 2p": 21, "the rest": 2}, "shares_of_the_highest_filled_state_percent": {"F 2p": 100}, "shares_of_the_lowest_empty_state_percent": {"Np 5f": 79, "F 2p": 19, "the rest": 2}}, "structure": {"origin_choice": 2, "cell": {"a": 7.893, "c": 5.493}, "sites": [["Cs", "2a", 0.75, 0.25, 0], ["Np", "2c", 0.25, 0.25, 0.3991], ["F", "8i", 0.25, 0.0317, 0.6044], ["F", "8j", 0.0964, 0.0964, 0.1866]], "relaxed_in": "r²SCAN", "starting_structure": "a guess, made by putting other elements into another crystal's structure, and relaxing or resizing it with learned potentials"}, "ground_state": {"method": "r²SCAN", "program": "our DFT code", "energy_above_hull_meV_per_atom": 0, "magnetic_order": "none"}, "notes_on_the_results": {"notes": ["The highest energy at which Cs 5p holds most of the states is −3.31 eV, with no empty range between that and the next filled states."]}, "run_times": {"this_property": ["Our DFT code, r²SCAN single point with density of states (20 atoms, 80 k-points, 490-point k-mesh for the density of states): 33 s on 16 vCPUs (Intel Xeon)."]}}